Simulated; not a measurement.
{"material": "amorphous Si₅₅Y₃₁Al₁₄ oxynitride with 31% N", "family": "silicate, aluminate and oxynitride glasses", "design": {"Al": 14, "Mg": 0, "Sr": 0, "La": 0, "Y": 31, "Sc": 0, "Ta": 0, "Ti": 0, "nitrogen": 31}, "nominal_atomic_percent": {"Si": 21.68, "Y": 12.22, "Al": 5.52, "O": 41.8, "N": 18.78}, "method": "One small cell of this glass, which a learned potential quenched from the melt. r²SCAN in the DFT code relaxed the atoms without spin, in a cell whose volume the potential had set, and HSE06 was run on the result. A gap lies between a cell's highest filled and lowest empty levels at Γ, so tail and defect states count. The formation energy is from the elements' crystals and O₂ and N₂ molecules, with no correction. The quench is many orders of magnitude faster than any real melt's, and the glass has no hydrogen or pores, so a deposited film may be denser or lighter. This composition may crystallise, unmix or lose nitrogen when it is really melted.", "check_against_measurements": "None of these values has been checked against measurements.", "atoms_in_the_cell": {"Al": 4, "N": 16, "O": 33, "Si": 18, "Y": 10}, "shows_crystalline_order": false, "formation_energy_ev_per_atom": -2.559, "r2scan_gap_ev": 3.384, "hse06_gap_ev": 4.246, "relaxation": {"converged": true, "steps": 7, "energy_change_ev": -0.141, "largest_force_left_ev_per_angstrom": 0.044}, "structure_from_the_learned_potential": {"cubic_cell_side_angstrom": 10.156, "positions_angstrom": {"Al": [[3.944, 7.8, 2.142], [6.635, 9.346, 7.115], [8.613, 7.212, 6.371], [2.806, 1.765, 7.832]], "N": [[0.945, 1.644, 7.763], [2.791, 8.798, 1.094], [7.598, 0.436, 0.951], [5.746, 4.274, 1.846], [8.794, 2.89, 8.608], [1.126, 3.846, 9.463], [6.242, 5.104, 9.661], [9.719, 3.688, 5.836], [4.852, 4.342, 4.493], [8.066, 6.443, 2.083], [9.161, 1.018, 2.828], [7.518, 4.628, 4.188], [5.102, 7.148, 0.888], [6.959, 3.055, 6.523], [6.119, 7.078, 4.211], [3.631, 2.414, 6.347]], "O": [[5.435, 9.467, 5.748], [9.312, 5.912, 10.065], [3.559, 2.656, 9.174], [3.859, 5.266, 7.696], [2.645, 7.552, 8.045], [3.698, 1.806, 3.833], [3.503, 6.478, 3.25], [3.853, 6.832, 5.681], [3.168, 0.015, 7.812], [8.997, 6.909, 4.629], [1.6, 0.309, 2.707], [10.137, 9.258, 0.935], [8.339, 3.816, 1.14], [0.901, 1.432, 5.0], [3.475, 4.937, 0.407], [6.972, 0.73, 8.219], [1.362, 9.104, 5.764], [2.206, 3.936, 4.27], [7.049, 9.704, 3.587], [2.485, 2.665, 1.389], [0.083, 1.539, 0.312], [0.877, 8.021, 3.1], [6.24, 8.343, 8.486], [6.513, 2.157, 3.176], [1.501, 5.865, 6.394], [5.075, 0.251, 0.118], [4.486, 9.129, 3.352], [9.714, 7.451, 7.715], [8.036, 5.581, 6.751], [0.236, 4.852, 2.406], [8.904, 1.122, 6.442], [7.966, 8.802, 6.146], [6.307, 2.514, 9.905]], "Si": [[2.611, 3.592, 0.038], [9.142, 5.285, 1.425], [3.553, 3.162, 4.821], [0.123, 2.132, 6.257], [7.464, 0.903, 2.728], [8.06, 4.171, 5.798], [1.335, 9.027, 1.906], [5.003, 5.455, 0.734], [6.828, 3.872, 0.536], [7.69, 6.304, 3.708], [7.934, 2.05, 7.453], [6.497, 0.901, 9.89], [9.327, 0.521, 1.17], [2.942, 6.343, 6.981], [6.175, 3.808, 3.443], [5.847, 8.808, 4.273], [4.621, 6.093, 4.423], [0.173, 2.481, 9.111]], "Y": [[10.068, 5.186, 8.052], [7.331, 7.126, 10.092], [1.21, 5.997, 4.118], [3.626, 0.834, 1.845], [1.058, 9.082, 7.822], [9.839, 9.592, 4.488], [3.213, 0.19, 5.394], [5.197, 3.708, 7.826], [0.884, 2.6, 3.009], [4.151, 8.555, 9.328]]}}, "structure_relaxed_by_dft": {"cubic_cell_side_angstrom": 10.156, "positions_angstrom": {"Al": [[3.956, 7.794, 2.118], [6.628, 9.354, 7.098], [8.591, 7.201, 6.393], [2.812, 1.766, 7.829]], "N": [[0.958, 1.633, 7.76], [2.784, 8.79, 1.079], [7.628, 0.462, 0.943], [5.75, 4.282, 1.844], [8.822, 2.893, 8.584], [1.137, 3.836, 9.45], [6.247, 5.1, 9.66], [9.721, 3.668, 5.843], [4.857, 4.342, 4.486], [8.074, 6.45, 2.081], [9.167, 1.015, 2.851], [7.524, 4.624, 4.177], [5.127, 7.144, 0.877], [6.963, 3.055, 6.522], [6.111, 7.075, 4.193], [3.619, 2.404, 6.332]], "O": [[5.432, 9.461, 5.729], [9.3, 5.895, 10.083], [3.562, 2.644, 9.182], [3.801, 5.227, 7.675], [2.656, 7.543, 8.027], [3.665, 1.841, 3.815], [3.518, 6.459, 3.213], [3.812, 6.789, 5.659], [3.17, 0.009, 7.811], [8.966, 6.932, 4.636], [1.64, 0.346, 2.679], [10.13, 9.241, 0.989], [8.34, 3.81, 1.162], [0.933, 1.42, 5.016], [3.491, 4.949, 0.375], [6.971, 0.744, 8.202], [1.301, 9.111, 5.805], [2.205, 3.966, 4.302], [7.048, 9.706, 3.576], [2.496, 2.704, 1.401], [0.11, 1.504, 0.307], [0.909, 8.059, 3.156], [6.241, 8.34, 8.454], [6.521, 2.151, 3.172], [1.453, 5.886, 6.403], [5.099, 0.251, 0.095], [4.484, 9.121, 3.333], [9.662, 7.459, 7.755], [8.05, 5.559, 6.742], [0.224, 4.831, 2.43], [8.918, 1.121, 6.43], [7.969, 8.81, 6.141], [6.319, 2.517, 9.92]], "Si": [[2.619, 3.607, 0.032], [9.14, 5.275, 1.441], [3.557, 3.177, 4.817], [0.14, 2.123, 6.265], [7.476, 0.906, 2.715], [8.069, 4.156, 5.787], [1.355, 9.041, 1.939], [5.009, 5.458, 0.724], [6.844, 3.881, 0.538], [7.685, 6.301, 3.698], [7.943, 2.06, 7.443], [6.516, 0.91, 9.881], [9.354, 0.519, 1.2], [2.908, 6.323, 6.97], [6.176, 3.811, 3.432], [5.834, 8.808, 4.252], [4.616, 6.088, 4.406], [0.189, 2.468, 9.114]], "Y": [[10.04, 5.168, 8.058], [7.348, 7.105, 10.097], [1.179, 5.982, 4.136], [3.642, 0.888, 1.816], [1.06, 9.075, 7.859], [9.761, 9.596, 4.569], [3.16, 0.223, 5.387], [5.196, 3.723, 7.834], [0.911, 2.619, 3.048], [4.171, 8.536, 9.313]]}}, "run_times": ["a learned potential's quench at 7 K/ps in LAMMPS, 4 melts to a run, 4 runs (398 to 401 atoms): 4,342 to 6,537 s each on 4 vCPUs (AMD EPYC).", "a learned potential's quench of 6 small cells in LAMMPS (81 atoms): 298 s on 4 vCPUs (AMD EPYC).", "r²SCAN relaxation, 6 runs (79 to 81 atoms): 33 to 61 s each on 16 vCPUs (AMD EPYC, Intel Xeon).", "r²SCAN single point, 6 runs (79 to 81 atoms): 7 to 11 s each on 16 vCPUs (AMD EPYC, Intel Xeon).", "HSE06 single point, 6 runs (79 to 81 atoms): 18 to 30 s each on 16 vCPUs (AMD EPYC, Intel Xeon)."]}